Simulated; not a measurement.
{"reaction": "Si(CH3)2(N(CH3)2)2 + cyclo[NHSiH2NHSiH2] → Si(CH3)2(N(CH3)2)(NHSiH2NHSiH2N(CH3)2)", "site": "cyclo[NHSiH2NHSiH2] stands for a silazane ring of two Si. The surface is silicon nitride.", "what": "Exchange, which opens the ring. It breaks Si–N and Si–N, and makes Si–N and Si–N.", "about": "In area-selective deposition, unwanted growth often starts at a few sites or flaws of the surface that should stay bare. This is one first reaction at such a site, of a precursor, a fragment of one, an inhibitor, a co-reactant or a by-product. The second reactant is a small molecule that stands for one site of a surface, and its other groups only cap the bonds that would go on into the solid. It's free in the gas, so it lacks the solid's stiffness, crowding and neighbouring sites, and a cap that bends round and binds can set a value or a trend. Each molecule is taken as a monomer, though some dimerise, as many of Al's do. The entropies and rates are those of two free molecules, so they don't give a chance of sticking to a surface. The reaction was listed by rule, so the same pair may react faster in another way, and its molecules may never have been made. A complex may be held by a cap, and needn't be the lowest. Formulas show which atoms were joined at the start, and no multiple bonds.", "method": {"program": "PySCF 2.15.1, in Gaussian basis sets with density fitting. Elements beyond Kr have scalar-relativistic core potentials, and lighter ones no relativity.", "search": "The learned potential OrbMol-v2 searched each molecule's shapes, conformers and spins. It sought the path from random guesses with the bonds half made, and by drawing the free molecules together, and followed each saddle down on both sides. Isomers of one complex are taken to interconvert freely.", "structures": "The lowest few forms of each molecule and the lowest path's saddles were relaxed in ωB97X-D3(BJ), in def2-TZVP with def2-SVP on C and H. So were that path's intermediates, and the reactants' complex and the deepest one where the potential binds them by over 34 kJ/mol, in one whole spin. That functional also gave the harmonic vibrations (by finite differences), the dipoles, the Mayer bond orders and the Hirshfeld charges, whose free atoms are spherical, spin-restricted Hartree–Fock ones.", "energies": "Single points on those structures in def2-TZVPD, with no counterpoise correction. ωB97M-V is the main method, and each molecule has the spin that is lowest in it. Open shells are unrestricted, and so is a singlet saddle, pair's complex or molecule with a partly filled d shell, where ωB97X-D3(BJ) finds that lower. Those states were tested for stability only in that functional, from which the others start. The d⁰ molecules of Cr, Ru and Os were tested too, unless a doubt says otherwise, but are taken as open shells only where all four functionals prefer that by 8 kJ/mol or more, since exact exchange favours it. Other singlet molecules are restricted and untested. r²SCAN has no exact exchange, and usually puts barriers too low. Spin–orbit coupling is left out, but for the levels of free O, OH and halogen atoms, which are from separate first-order PBE0 runs in our DFT code.", "thermal_terms": "Ideal gases at 1 bar, of rigid rotors with unscaled harmonic vibrations, each in one conformer. The entropy of modes under about 100 cm⁻¹ is damped by Grimme's formula. All the methods share these terms.", "rates": "Transition-state theory from the free reactants over each saddle, with Eckart's tunnelling. That is in series with their meeting, as hard spheres 5 Å across, and with the products' parting, by detailed balance with such a meeting (or for a single product, with its falling apart at kT/h). They're forward rates, in the limit of high pressure, with any complex in a steady state. An error of 10 kJ/mol changes one eightfold at 300 °C. The shared entropies' error can be tenfold too, and isn't in the spread."}, "known_errors": ["Against measurements on small molecules, ωB97M-V missed three of our five marks. Its reaction enthalpies are off by 7 kJ/mol on average (8%) in 27 cases with no transition metal, which passed, and by 20 (24%) in 14 with one, which missed. Its 16 rates of abstraction are off threefold on average, which passed. Its 12 other rates are off twentyfold, and their changes between like cases by 106%, which missed. The worst are its only two of transition metals: Ti(NMe2)4 with NH3 is ten million times too slow, for no known reason, and Fe(CO)4 with H2, which changes spin, 20,000 times too fast. Its 20 activation energies are off by 7 kJ/mol (42%), which missed. In that order CCSD(T), which lacks that Ti case, is off by 6%, 16%, elevenfold, eightfold and 21%. Four more cases have no calculated rate. Nearly all the rates are of silanes and germanes, and none is of Mo, W, Ru, Rh or Ir, nor of an exchange between centres, a silylation, an addition to an oxo or a transfer of O.", "In 47 random cases with a rate, most of them small, a separate search from other random starts gave one over ten times higher in 1 (2%), by 300,000 times, and over ten times lower in 2.", "DFT refines only the potential's lowest saddle for a stage, unless that fails. ", "No site's model was checked against a measurement on a surface. So a small difference between two sites may be chance."], "molecules": {"Si(CH3)2(N(CH3)2)2": {"spin": "singlet", "reacting_bonds": ["Si–N 1.73 Å, order 1.09"], "charges_e": ["Si +0.43"], "dipole_D": 0.1, "symmetry_number": 2}, "cyclo[NHSiH2NHSiH2]": {"spin": "singlet", "reacting_bonds": ["Si–N 1.73 Å, order 1.05"], "charges_e": ["Si +0.42"], "dipole_D": 0.0, "symmetry_number": 4}, "Si(CH3)2(N(CH3)2)(NHSiH2NHSiH2N(CH3)2)": {"spin": "singlet", "reacting_bonds": ["Si–N 1.73 Å, order 1.10", "Si–N 1.71 Å, order 1.17"], "charges_e": ["Si +0.44", "Si +0.39"], "dipole_D": 1.31, "symmetry_number": 1}}, "the_parted_bond_in_the_product": "Si–N 5.22 Å, order 0.00", "reaction_enthalpy_at_298_K_kJ_mol": {"ωB97M-V": -115.7, "PW6B95-D3(BJ)": -110.7, "PBE0-D3(BJ)": -115.0, "r²SCAN-D4": -115.3, "range": "5.0 kJ/mol, 4% of their mean size", "signs": "agree"}, "of_which_zero_point_kJ_mol": 7.7, "reaction_entropy_at_298_K_J_mol_K": -170.1, "ωB97M-V_reaction_free_energy_at_1_bar_kJ_mol": {"100 °C": -51.6, "200 °C": -33.8, "300 °C": -16.0, "400 °C": 1.7}, "paths": [{"whole_spin": "singlet", "tries": 176, "path": "The lowest found. A lower one may exist.", "stages": [{"imaginary_mode_cm-1": "160i", "enthalpy_over_the_free_reactants_at_298_K_kJ_mol": {"ωB97M-V": 40.2, "PW6B95-D3(BJ)": 39.8, "PBE0-D3(BJ)": 39.3, "r²SCAN-D4": 40.9, "range": "1.6 kJ/mol, 4% of their mean size", "signs": "agree"}, "of_which_zero_point_kJ_mol": 14.9, "entropy_at_298_K_J_mol_K": -223.6, "parting": ["Si–N 2.26 Å, order 0.39", "Si–N 2.30 Å, order 0.35"], "forming": ["Si–N 1.86 Å, order 0.86", "Si–N 1.81 Å, order 0.83"], "charge_on_the_first_reactants_atoms_e": 0.1, "structure_Å": "C 0.00 0.00 0.00; H -0.72 0.73 -0.40; H 0.54 -0.45 -0.84; H 0.72 0.54 0.64; N -0.71 -1.04 0.76; C -1.51 -0.43 1.83; H -2.19 0.33 1.43; H -2.10 -1.20 2.34; H -0.85 0.06 2.58; Si -1.81 -2.29 -0.78; C -3.01 -3.70 -0.35; H -3.03 -3.84 0.75; H -4.04 -3.48 -0.67; H -2.71 -4.67 -0.79; C -3.13 -0.91 -0.64; H -2.81 0.14 -0.71; H -3.85 -1.09 -1.46; H -3.69 -1.03 0.30; N -1.35 -2.06 -2.45; C -1.70 -0.91 -3.26; H -2.62 -1.06 -3.85; H -0.88 -0.68 -3.97; H -1.84 -0.02 -2.64; C -0.98 -3.19 -3.29; H -1.79 -3.45 -4.00; H -0.08 -2.96 -3.90; H -0.77 -4.08 -2.69; N -0.34 -3.34 -0.34; H -0.64 -4.27 -0.06; Si 1.30 -3.30 -0.87; H 1.56 -2.49 -2.08; H 1.81 -4.68 -1.13; N 1.88 -2.57 0.56; H 2.78 -2.18 0.79; Si 0.47 -2.21 1.49; H 1.06 -1.32 2.56; H -0.26 -3.23 2.27"}], "lowest_complexes_found": [{"what": "the reactants' complex", "enthalpy_over_the_free_reactants_at_298_K_kJ_mol": {"ωB97M-V": -26.6, "PW6B95-D3(BJ)": -26.9, "PBE0-D3(BJ)": -23.5, "r²SCAN-D4": -23.1, "range": "3.8 kJ/mol, 15% of their mean size", "signs": "agree"}, "entropy_at_298_K_J_mol_K": -185.3, "parting": ["Si–N 1.78 Å, order 0.89", "Si–N 1.74 Å, order 1.02"], "forming": ["Si–N 3.32 Å, order 0.04", "Si–N 2.50 Å, order 0.20"], "charge_on_the_first_reactants_atoms_e": 0.18}]}], "rates": {"°C": [100, 200, 300, 400], "log10_rate_constant_cm3_per_molecule_and_s": {"ωB97M-V": [-23.7, -22.3, -21.3, -20.6], "PW6B95-D3(BJ)": [-23.6, -22.2, -21.3, -20.6], "PBE0-D3(BJ)": [-23.6, -22.2, -21.2, -20.6], "r²SCAN-D4": [-23.8, -22.4, -21.4, -20.7], "range": [0.2, 0.2, 0.2, 0.1]}, "ωB97M-V_log10_chance_per_collision": [-14.1, -12.8, -11.9, -11.2], "ωB97M-V_limited_at_300_°C_by": "a saddle", "ωB97M-V_tunnelling_factor_at_the_highest_saddle": [1.0, 1.0, 1.0, 1.0]}, "doubts": ["Some of these results are doubtful; see the notes after them."], "notes_on_the_results": {"doubts": ["cyclo[NHSiH2NHSiH2] has an imaginary mode, of 164i cm⁻¹, which is counted as real. A lower structure may lie near."]}, "run_times": ["search over shapes, conformers and spins, with the learned potential OrbMol-v2, 2 runs (27 to 37 atoms): 131 to 373 s each on 16 vCPUs (AMD EPYC).", "ωB97X-D3(BJ) relaxations and vibrations, and single points in four functionals, in PySCF, 2 runs (10 to 27 atoms): 187 to 2,065 s each on 8 vCPUs (AMD EPYC).", "search over shapes, conformers and spins, with the learned potential OrbMol-v2 (10 atoms): 28 s on 4 vCPUs (AMD EPYC).", "ωB97X-D3(BJ) relaxations and vibrations, and single points in four functionals, in PySCF (37 atoms): 2,929 s on 32 vCPUs (AMD EPYC).", "search for a reaction's path, with the learned potential OrbMol-v2, 2 runs (37 atoms): 2,551 to 2,662 s each on 16 vCPUs (Intel Xeon).", "ωB97X-D3(BJ) saddle search and vibrations, and single points in four functionals, in PySCF (37 atoms): 4,389 s on 32 vCPUs (AMD EPYC).", "ωB97X-D3(BJ) relaxation of a complex, its vibrations, and single points in four functionals, in PySCF (37 atoms): 3,679 s on 32 vCPUs (AMD EPYC)."]}